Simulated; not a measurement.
{"formula": "Hf3Mn8In", "space_group": "P3m1", "property": "magnetic ground state among collinear orders", "method": {"name": "r²SCAN", "program": "dft", "known_error": "On metals of V to Ni other than oxides and halides in our tests, it told rightly whether a magnet has a net moment or is an antiferromagnet in 82 of 96, made strong magnets' net moments 14% too large on average, and gave moments to 13 of 22 that have no magnetic order. Its competing phases and elements may have used any of our builds. Put on one zero, their energies agreed within 0.13 meV per atom in nine of ten, but about one magnetic run in fifty ended in another state."}, "notes": ["The moments are spins alone, and a site's is that within a sphere whose radius is about 0.4 of its atom's shortest bond.", "A label such as Hf1 counts that element's sites, in the structure's order.", "The values with spin–orbit coupling rest on a further run, with no atom moved and the spins started along c. All the others leave it out.", "Plain r²SCAN's moments in the antiferromagnetic metals that we tested were about right where the measured ones are large, but 1 to 2 μB too high where those are about 2 μB or less. Plain r²SCAN also gives moments, small or large, to many metals that have no magnetic order.", "r²SCAN's large moments on Mn made several metals' volumes over 5% too large in our tests."], "caution": "Some of these results are doubtful; see the notes after them.", "structure": {"cell": {"a": 5.17, "c": 8.257}, "sites": [["Hf", "1a", 0, 0, 0], ["Hf", "1a", 0, 0, 0.3586], ["Hf", "1b", "1/3", "2/3", 0.5026], ["Mn", "1c", "2/3", "1/3", 0.429], ["Mn", "1c", "2/3", "1/3", 0.932], ["Mn", "3d", 0.4963, 0.5037, 0.1856], ["Mn", "3d", 0.8381, 0.1619, 0.6776], ["In", "1b", "1/3", "2/3", 0.8716]], "relaxed_in": "r²SCAN", "starting_structure": "a guess, made by putting other elements into a structure that a learned potential had relaxed, and scaling its cell"}, "values": {"magnetic_order": "antiferromagnetic", "kind_of_order_is_decided_in_this_method": true, "net_moment_μB_per_formula_unit": 0.0, "site_moments_μB": {"Hf1": [0.24, -0.24], "Hf2": [0.19, -0.19], "Hf3": [0.25, -0.25], "Mn1": [3.07, -3.07], "Mn2": [3.36, -3.36], "Mn3": [3.15, -3.15, 3.05, -3.05], "Mn4": [3.25, -3.25, 3.14, -3.14]}, "with_spin_orbit": {"sizes_of_spin_moments_μB": {"Hf": 0.22, "Mn": {"from": 3.05, "to": 3.36}}}, "without_it_on_the_same_k_points": {"sizes_of_spin_moments_μB": {"Hf": 0.22, "Mn": {"from": 3.05, "to": 3.36}}}, "list_of_orders": [{"order": "the ground state's order (spins opposed in 2/3 of the Mn4–Mn4 pairs at 2.51 Å, all of the Mn1–Mn3 pairs at 2.52 Å and all of the Mn2–Mn3 pairs at 2.59 Å)", "energy_meV_per_magnetic_atom": -208}, {"order": "spins opposed in 2/3 of the Mn4–Mn4 pairs at 2.51 Å, all of the Mn1–Mn3 pairs at 2.52 Å and none of the Mn2–Mn3 pairs at 2.59 Å", "energy_meV_per_magnetic_atom": -188}, {"order": "spins opposed in 2/3 of the Mn4–Mn4 pairs at 2.51 Å, none of the Mn1–Mn3 pairs at 2.52 Å and all of the Mn2–Mn3 pairs at 2.59 Å", "energy_meV_per_magnetic_atom": -148}, {"order": "parallel spins on Mn1, Mn2, Mn3 and Mn4 with Hf1, Hf2 and Hf3 opposed", "energy_meV_per_magnetic_atom": 0}]}, "ground_state": {"method": "r²SCAN", "program": "dft", "energy_above_hull_meV_per_atom": 13}, "notes_on_the_results": {"notes": ["By their coarse meshes of k-points, the list's energies can be several meV off.", "Spins are opposed in 2/3 of the Mn4–Mn4 pairs at 2.51 Å and in all of the Mn1–Mn3 pairs at 2.52 Å.", "This is the lowest state found from 73 collinear starts. The list's distances and energies, per Mn, are from rougher runs with fewer k-points, on one structure close to the final one. With the two compared states relaxed and with the full k-points, this state lies 178 meV per Mn below the state whose large Mn spins are parallel. The list leaves out further states, from −145 up.", "By our own fit to the orders' energies, the couplings compete. So a non-collinear order, which this search leaves out, may be lower.", "In its magnetic order, a distortion strains the crystal by up to 1.3% and shifts atoms by up to 0.07 Å, which is averaged out in the structure that is given."]}}